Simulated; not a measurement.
{"series": "Pairs of Al on a site of Si with a defect on a site of Si in orthorhombic Si2N2O, at the charge -1", "what_changes": "the partner", "about": "These values are gathered from the members' own records, and the series may have further members that aren't given here. A pair of members is compared in the methods that have both. The methods disagree on it if two put it in opposite orders, each by more than any stated margin, and it's otherwise too close to tell if one is within that margin. Signs are counted likewise. A percentage is null where the mean size is within the margin. Agreement between methods doesn't show that they're right.", "quantities": [{"quantity": "the relaxation volume with the Fermi level tied to the valence band's edge, in Å³", "methods_and_checks": ["Plane-wave PAW DFT, from supercells' stresses, with each method on its own lattice. Against measurements, and as a share of their mean size, HSE06 missed the volumes of 12 dopants in Si, Ge, GaAs and diamond by 20% on average, the pressure shifts of 16 levels in Si, Ge, GaAs and InP by 19%, and the traceless dipoles of 6 defects in Si and diamond by 26%, with every clear sign right. Most of those levels' shifts are largely the band's own. No other host was checked, and so no oxide or nitride."], "members": [{"member": "Al on a site of Si", "HSE06": 14.7, "DD-r²SCAN": 14.7, "r²SCAN": 15.3, "HSEsol": 14.7}, {"member": "B on a site of Si", "HSE06": -0.4, "DD-r²SCAN": -0.2, "r²SCAN": 0.1}], "agreement": {"margin": 0.7, "all methods": {"on_each_member's_sign": {"agree": 1, "disagree": 0, "too_close_to_tell": 1}, "on_each_pair's_order": {"agree": 1, "disagree": 0}}, "DD-r²SCAN against HSE06": {"on_each_member's_sign": {"agree": 1, "disagree": 0, "too_close_to_tell": 1}, "on_each_pair's_order": {"agree": 1, "disagree": 0}, "mean_difference": 0.1, "mean_absolute_difference_as_percent_of_the_mean_size": 1.3, "mean_absolute_difference_in_changes_between_members_as_percent_of_their_mean_size": 1.3}, "r²SCAN against HSE06": {"on_each_member's_sign": {"agree": 1, "disagree": 0, "too_close_to_tell": 1}, "on_each_pair's_order": {"agree": 1, "disagree": 0}, "mean_difference": 0.55, "mean_absolute_difference_as_percent_of_the_mean_size": 7.3, "mean_absolute_difference_in_changes_between_members_as_percent_of_their_mean_size": 0.7}}}]}